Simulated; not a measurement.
{"series": "Local modes of F_O–Si_Hf(+1) across hosts", "what_changes": "the host", "about": "These values are gathered from the members' own records, and the series may have further members that aren't given here. A pair of members is compared in the methods that have both. The methods disagree on it if two put it in opposite orders, each by more than any stated margin, and it's otherwise too close to tell if one is within that margin. Signs are counted likewise. A percentage is null where the mean size is within the margin. Agreement between methods doesn't show that they're right.", "quantities": [{"quantity": "the harmonic wavenumber of the highest local vibrational mode of the defect's light atoms and their neighbours, in cm⁻¹", "methods_and_checks": ["Plane-wave PAW DFT in VASP, by finite displacements, in cells of 64 to 224 sites. Each method relaxes the defect itself, on one fixed lattice. A mode counts as local only outside the host's phonon bands, so a defect with none may still vibrate faster than one whose mode lies in a gap between them. Another method's value is for the mode that is highest in r²SCAN, though it may not be that method's own highest. It's r²SCAN's value times their ratio, which may be from a smaller cell or fewer k-points. A small v is a vacancy. For modes of heavier atoms, r²SCAN passed a check against 45 measured lines in semiconductors, with none in an oxide. It found no mode for one. Its harmonic values of the rest were 2.0% off on average and 9% at worst, and its changes between defects in one host were 8% off, with the right sign in 269 of the 270 that were over 3%. HSE06 was about 2% off, and PBEsol and RPBE 3 to 4% too low."], "members": [{"member": "Hf₀.₅Zr₀.₅O₂ in hafnia's polar orthorhombic form, with Hf and Zr in alternate (001) planes", "note": "In r²SCAN it lies 25% above the host's phonon bands. The light atom with the largest share is Si (45%), which is nearest to O at 1.62 Å and O at 1.63 Å.", "r²SCAN": 981.0, "HSE06": 987.0, "PBEsol": 950.0, "RPBE": 968.0}, {"member": "monoclinic HfO₂", "note": "In r²SCAN no such mode was found."}, {"member": "polar orthorhombic HfO₂", "note": "In r²SCAN it lies 24% above the host's phonon bands. The light atom with the largest share is Si (44%), which is nearest to O at 1.62 Å and O at 1.63 Å.", "r²SCAN": 978.0, "HSE06": 987.0, "PBEsol": 952.0, "RPBE": 971.0}], "agreement": {"margin": 10.0, "all methods": {"on_each_member's_sign": {"agree": 2, "disagree": 0}, "on_each_pair's_order": {"agree": 0, "disagree": 0, "too_close_to_tell": 1}}, "HSE06 against r²SCAN": {"on_each_member's_sign": {"agree": 2, "disagree": 0}, "on_each_pair's_order": {"agree": 0, "disagree": 0, "too_close_to_tell": 1}, "mean_difference": 7.5, "mean_absolute_difference_as_percent_of_the_mean_size": 0.8, "mean_absolute_difference_in_changes_between_members_as_percent_of_their_mean_size": null}, "PBEsol against r²SCAN": {"on_each_member's_sign": {"agree": 2, "disagree": 0}, "on_each_pair's_order": {"agree": 0, "disagree": 0, "too_close_to_tell": 1}, "mean_difference": -28.5, "mean_absolute_difference_as_percent_of_the_mean_size": 2.9, "mean_absolute_difference_in_changes_between_members_as_percent_of_their_mean_size": null}, "RPBE against r²SCAN": {"on_each_member's_sign": {"agree": 2, "disagree": 0}, "on_each_pair's_order": {"agree": 0, "disagree": 0, "too_close_to_tell": 1}, "mean_difference": -10.0, "mean_absolute_difference_as_percent_of_the_mean_size": 1.0, "mean_absolute_difference_in_changes_between_members_as_percent_of_their_mean_size": null}}}]}